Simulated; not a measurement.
{"series": "Thermal ALD on TaSi₂(10-12) with Si2H6", "what_changes": "the metal's precursor", "about": "These values are gathered from the members' own records, and the series may have further members that aren't given here. A pair of members is compared in the methods that have both. The methods disagree on it if two put it in opposite orders, each by more than any stated margin, and it's otherwise too close to tell if one is within that margin. Signs are counted likewise. A percentage is null where the mean size is within the margin. Agreement between methods doesn't show that they're right.", "quantities": [{"quantity": "the lowest temperature at which the film grows, limited or not, in K", "methods_and_checks": ["Our own mean-field simulations of thermal ALD on one face of the film, every 25 °C from 50 to 650 °C, with rate constants from plane-wave DFT: rev-vdW-DF2's structures and vibrations, and each functional's single points. Doses are 10 Pa of the precursor for 2 s and 100 Pa of each co-reactant for 10 s. optB88-vdW is close kin to rev-vdW-DF2, and RPBE has no dispersion, which can give a molecule a false barrier to landing. The model has only the film's own surface and buries free carbon only where a quantity says so, so it can miss the decomposition that ends a real window. It assumes that by-products never return, so that an uphill cycle can run, that a dose of Si or B limits itself, and that just one layer of a compound film can react in a cycle, and mixes freely. It also assumes that H and a co-reactant's own species don't crowd the precursor's, though in DFT's layers they do. Many windows rest on that, so a note gives rev-vdW-DF2's value with shared crowding where it differs. Each cycle has its own list of steps, whose choice can change a carbon-bearing precursor's growth hundreds of times, and decide whether there is any. A full layer can jam, since a step's products need their whole size in it, which can give a false lack of growth. Growth can be very sensitive to those sizes: making one residue 7% smaller cut one cycle's a hundredfold, and giving fragments that differ only in H their own sizes, in place of one, moved some onsets by over 200 K, in several functionals alike. Growth counts as the film's where it's near its composition, the precursor doesn't go on depositing with its residues, and no one foreign solid stays favoured, with over one atom a nm² of its foreign elements on the face, through all the doses (in unlimited growth, the precursor's) of the last cycle, or of most of the last ones where they swing. One usually is after some dose, so a real film may be impure. Growth doesn't count as self-limited where a longer dose of the precursor, or of a co-reactant with Al or Zn, was found to raise the deposit steeply, to several layers. All four functionals put every checked deposition from a halide, a carbonyl or RuO4 too far uphill, by about half of its enthalpy's mean size, so a lack of growth, or etching, may be false even where they agree. This model missed our pass mark against published processes (70% of each outcome right, and temperatures within 50 K, better than guessing their median and 75% in order). So did an earlier version, whose cases guided its changes. It ran at its own doses, on flat faces, and is fitted to no case, but wasn't built blind to any. Growth counted, self-limited or not, at any temperature that the paper tried, unless one foreign solid stayed favoured. The figures are rev-vdW-DF2's. Its new cases are too few for a pass. Of 6 processes that grew the metal, it grew it in 3, but all of those are just old cases with one more dose. In 6 that grew an oxide or a nitride, it grew no metal, but nothing else either. For 7 precursors, its temperatures of decomposition were a mean 219 K from the published ones (42% of the absolute temperature; +162 K with its sign), or 120 K (23%; +40 K) if their carbon can become graphite, against 85 K for guessing their median. Many of the published ones are only upper bounds, and one is disputed. On the old cases, which are no test of the changes, it grew the metal in 19 of the 24 that did (RPBE in 4, and rev-vdW-DF2 in 2 if every adsorbate crowds every other), and wrongly in 3 of the 11 that didn't. It was off by 78 K (16%; +58 K) in 18 lowest reported temperatures of growth, against 47 K for guessing, and by 267 K (50%; +255 K) in 8 of decomposition, or 126 K (24%; +37 K) with graphite, against 86 K. Temperatures outside 50 to 650 °C count as those ends, and without graphite 9 of the 15 precursors didn't decompose below 650 °C. Most of the processes that grew the metal burn the ligands of Ru, Rh or Ir, and none confirms the model's growth from a chloride, or of a silicide or an aluminide. The model also missed our pass mark on published processes for Co, Cu, Ni, Pt, W and four nitrides, with no silicide or aluminide among them. They were listed beforehand, but the model was then changed after runs on closely related cycles, and a few weren't calculated. In rev-vdW-DF2 it grew the metal in 13 of 15 that did (7 if every adsorbate crowds every other, and 4 in RPBE), though two of those were only a Cu precursor's own decomposition. The count stayed at 13 until more of nitrogen's steps were added, which made it 14, but that came after these results had been seen, so the gain is no test. It grew the metal in just 2 of 12 more that had been set aside as poorer tests. It grew a conducting nitride in 2 of 10 that did, and only from 450 °C. Of 28 that gave an oxide, another nitride or nothing, it wrongly grew the conductor in 11 (4 with that crowding), and nothing in 14. With O₂ or O₃ as the only co-reactant, all 12 processes of Co, Cu, Ni and W really gave oxides, but it gave the metal in 7. It was off by a mean 122 K (23% of the absolute temperature; +89 K with its sign) in 11 lowest reported temperatures of growth, most of all on the nitrides, against 79 K for guessing their median. In 11 temperatures of decomposition, many only bounds and none on Cu or Ni, it was off by 264 K (51%; +264 K), or 135 K (26%; +84 K) with graphite, against 66 K. Those figures count as 650 °C the 2 that didn't grow below that, and the 7 that didn't decompose (1 with graphite)."], "members": [{"member": "Ta((CH3)3CN)(N(CH3)2)3", "note": "None up to 923 K in rev-vdW-DF2, r²SCAN+rVV10, optB88-vdW and RPBE. Any metal from the precursor by itself grows at this compound face's rates, though it would soon cover the face, so such growth may be false. The precursor's carbon has no sink in the model's main runs, so any that stays shuts the face, and limits the growth by assumption. A lack of deposition by the precursor alone, or a window's upper end, is therefore no sign that it's stable. In the other limit, if its carbon can also become graphite with no barrier, which may be too easy, the precursor alone still stops up to 650 °C in rev-vdW-DF2. Other residues, or fragments that don't reach bare C, can still shut the face, so that is no sign of stability either. Near or below the simulated amounts of N* and Si*, DFT's layers rebuild the face or react, so their saturation is unsure, and a real face may go on reacting."}, {"member": "Ta(CH3)3Cl2", "note": "None up to 923 K in rev-vdW-DF2, r²SCAN+rVV10, optB88-vdW and RPBE. The precursor's carbon has no sink in the model's main runs, so any that stays shuts the face, and limits the growth by assumption. A lack of deposition by the precursor alone, or a window's upper end, is therefore no sign that it's stable. In the other limit, if its carbon can also become graphite with no barrier, which may be too easy, the precursor alone first goes on depositing at 300 °C in rev-vdW-DF2. Only bare C atoms and chains become graphite, so any other fragments can jam the face, and delay that by over 100 K. Near or below the simulated amounts of Si*, DFT's layers rebuild the face or react, so their saturation is unsure, and a real face may go on reacting."}, {"member": "Ta(CH3O)5", "note": "None up to 923 K in rev-vdW-DF2, r²SCAN+rVV10, optB88-vdW and RPBE. The cycles already deposit from 748 K in rev-vdW-DF2 (solid SiC), 798 K in r²SCAN+rVV10 (solid SiC) and 873 K in optB88-vdW (solid SiO2), and only the favouring of that solid keeps this from counting. How much of it would form wasn't calculated. Any metal from the precursor by itself grows at this compound face's rates, though it would soon cover the face, so such growth may be false. The precursor's carbon has no sink in the model's main runs, so any that stays shuts the face, and limits the growth by assumption. A lack of deposition by the precursor alone, or a window's upper end, is therefore no sign that it's stable. In the other limit, if its carbon can also become graphite with no barrier, which may be too easy, the precursor alone still stops up to 650 °C in rev-vdW-DF2. Other residues, or fragments that don't reach bare C, can still shut the face, so that is no sign of stability either. Growth counts as self-limited at 575 to 650 °C in rev-vdW-DF2, though it's unlimited at a lower temperature. Only thresholds tell the two apart, so it may still rise in step with the dose. Near or below the simulated amounts of O* and Si*, DFT's layers rebuild the face or react, so their saturation is unsure, and a real face may go on reacting."}, {"member": "Ta(N(CH3)2)5", "note": "None up to 923 K in rev-vdW-DF2, r²SCAN+rVV10, optB88-vdW and RPBE. Any metal from the precursor by itself grows at this compound face's rates, though it would soon cover the face, so such growth may be false. The precursor's carbon has no sink in the model's main runs, so any that stays shuts the face, and limits the growth by assumption. A lack of deposition by the precursor alone, or a window's upper end, is therefore no sign that it's stable. In the other limit, if its carbon can also become graphite with no barrier, which may be too easy, the precursor alone still stops up to 650 °C in rev-vdW-DF2. Other residues, or fragments that don't reach bare C, can still shut the face, so that is no sign of stability either. Near or below the simulated amounts of Si*, DFT's layers rebuild the face or react, so their saturation is unsure, and a real face may go on reacting."}, {"member": "TaBr5", "note": "None up to 923 K in RPBE. With shared crowding, none. That rate is an upper bound, and the pressure can be several powers of ten off, so any etching, onset or end of growth there is unsure. In rev-vdW-DF2 at 375 to 400 °C a dose converts or removes nearly all of the main solid in the one layer within reach, so with a deeper reach it might go on. Near or below the simulated amounts of Si*, DFT's layers rebuild the face or react, so their saturation is unsure, and a real face may go on reacting.", "rev-vdW-DF2": 498.0, "r²SCAN+rVV10": 623.0, "optB88-vdW": 498.0}, {"member": "TaCl5", "note": "None up to 923 K in r²SCAN+rVV10 and RPBE. With shared crowding, none. In rev-vdW-DF2 at 400 °C a dose converts or removes nearly all of the main solid in the one layer within reach, so with a deeper reach it might go on. Near or below the simulated amounts of Si*, DFT's layers rebuild the face or react, so their saturation is unsure, and a real face may go on reacting.", "rev-vdW-DF2": 548.0, "optB88-vdW": 548.0}, {"member": "TaCp(CO)4", "note": "None up to 923 K in rev-vdW-DF2, r²SCAN+rVV10, optB88-vdW and RPBE. The precursor's carbon has no sink in the model's main runs, so any that stays shuts the face, and limits the growth by assumption. A lack of deposition by the precursor alone, or a window's upper end, is therefore no sign that it's stable. In the other limit, if its carbon can also become graphite with no barrier, which may be too easy, the precursor alone still stops up to 650 °C in rev-vdW-DF2. Other residues, or fragments that don't reach bare C, can still shut the face, so that is no sign of stability either. Near or below the simulated amounts of Ta(Cp)* and Si*, DFT's layers rebuild the face or react, so their saturation is unsure, and a real face may go on reacting."}, {"member": "TaF5", "note": "None up to 923 K in RPBE. With shared crowding, none. Near or below the simulated amounts of Si*, DFT's layers rebuild the face or react, so their saturation is unsure, and a real face may go on reacting.", "rev-vdW-DF2": 423.0, "r²SCAN+rVV10": 448.0, "optB88-vdW": 423.0}, {"member": "TaH3Cp2", "note": "None up to 923 K in rev-vdW-DF2, r²SCAN+rVV10, optB88-vdW and RPBE. The cycles already deposit from 923 K in optB88-vdW (solid C), and only the favouring of that solid keeps this from counting. How much of it would form wasn't calculated. The precursor's carbon has no sink in the model's main runs, so any that stays shuts the face, and limits the growth by assumption. A lack of deposition by the precursor alone, or a window's upper end, is therefore no sign that it's stable. In the other limit, if its carbon can also become graphite with no barrier, which may be too easy, the precursor alone still stops up to 650 °C in rev-vdW-DF2. Other residues, or fragments that don't reach bare C, can still shut the face, so that is no sign of stability either. Near or below the simulated amounts of Ta(Cp)* and Si*, DFT's layers rebuild the face or react, so their saturation is unsure, and a real face may go on reacting."}, {"member": "TaI5", "note": "None up to 923 K in rev-vdW-DF2 and r²SCAN+rVV10. Any metal from the precursor by itself grows at this compound face's rates, though it would soon cover the face, so such growth may be false. That rate is an upper bound, and the pressure can be several powers of ten off, so any etching, onset or end of growth there is unsure. In rev-vdW-DF2 TaI5's dose is over 10,000 times its vapour pressure at 50 °C, so it would probably just condense there. The model doesn't let it, so any growth there may be false. Whether the film grows up to 400 °C in rev-vdW-DF2 is reversed if a metal atom can join or leave the film with one halogen, as at a kink. Near or below the simulated amounts of Si*, DFT's layers rebuild the face or react, so their saturation is unsure, and a real face may go on reacting.", "optB88-vdW": 498.0, "RPBE": 623.0}], "agreement": {"margin": 25.0, "all methods but RPBE": {"on_each_member's_sign": {"agree": 3, "disagree": 0}, "on_each_pair's_order": {"agree": 3, "disagree": 0}}, "all methods": {"on_each_member's_sign": {"agree": 4, "disagree": 0}, "on_each_pair's_order": {"agree": 3, "disagree": 0}}, "rev-vdW-DF2 against optB88-vdW": {"on_each_member's_sign": {"agree": 3, "disagree": 0}, "on_each_pair's_order": {"agree": 3, "disagree": 0}, "mean_difference": 0.0, "mean_absolute_difference_as_percent_of_the_mean_size": 0.0, "mean_absolute_difference_in_changes_between_members_as_percent_of_their_mean_size": 0.0}, "r²SCAN+rVV10 against optB88-vdW": {"on_each_member's_sign": {"agree": 2, "disagree": 0}, "on_each_pair's_order": {"agree": 1, "disagree": 0}, "mean_absolute_difference_as_percent_of_the_mean_size": 16.3, "mean_absolute_difference_in_changes_between_members_as_percent_of_their_mean_size": 133.3}}}, {"quantity": "the lowest temperature at which the precursor by itself goes on depositing its metal, or a carbide, nitride, oxide or phosphide of it, in K", "methods_and_checks": ["Our own mean-field simulations of thermal ALD on one face of the film, every 25 °C from 50 to 650 °C, with rate constants from plane-wave DFT: rev-vdW-DF2's structures and vibrations, and each functional's single points. Doses are 10 Pa of the precursor for 2 s and 100 Pa of each co-reactant for 10 s. optB88-vdW is close kin to rev-vdW-DF2, and RPBE has no dispersion, which can give a molecule a false barrier to landing. The model has only the film's own surface and buries free carbon only where a quantity says so, so it can miss the decomposition that ends a real window. It assumes that by-products never return, so that an uphill cycle can run, that a dose of Si or B limits itself, and that just one layer of a compound film can react in a cycle, and mixes freely. It also assumes that H and a co-reactant's own species don't crowd the precursor's, though in DFT's layers they do. Many windows rest on that, so a note gives rev-vdW-DF2's value with shared crowding where it differs. Each cycle has its own list of steps, whose choice can change a carbon-bearing precursor's growth hundreds of times, and decide whether there is any. A full layer can jam, since a step's products need their whole size in it, which can give a false lack of growth. Growth can be very sensitive to those sizes: making one residue 7% smaller cut one cycle's a hundredfold, and giving fragments that differ only in H their own sizes, in place of one, moved some onsets by over 200 K, in several functionals alike. Growth counts as the film's where it's near its composition, the precursor doesn't go on depositing with its residues, and no one foreign solid stays favoured, with over one atom a nm² of its foreign elements on the face, through all the doses (in unlimited growth, the precursor's) of the last cycle, or of most of the last ones where they swing. One usually is after some dose, so a real film may be impure. Growth doesn't count as self-limited where a longer dose of the precursor, or of a co-reactant with Al or Zn, was found to raise the deposit steeply, to several layers. All four functionals put every checked deposition from a halide, a carbonyl or RuO4 too far uphill, by about half of its enthalpy's mean size, so a lack of growth, or etching, may be false even where they agree. This model missed our pass mark against published processes (70% of each outcome right, and temperatures within 50 K, better than guessing their median and 75% in order). So did an earlier version, whose cases guided its changes. It ran at its own doses, on flat faces, and is fitted to no case, but wasn't built blind to any. Growth counted, self-limited or not, at any temperature that the paper tried, unless one foreign solid stayed favoured. The figures are rev-vdW-DF2's. Its new cases are too few for a pass. Of 6 processes that grew the metal, it grew it in 3, but all of those are just old cases with one more dose. In 6 that grew an oxide or a nitride, it grew no metal, but nothing else either. For 7 precursors, its temperatures of decomposition were a mean 219 K from the published ones (42% of the absolute temperature; +162 K with its sign), or 120 K (23%; +40 K) if their carbon can become graphite, against 85 K for guessing their median. Many of the published ones are only upper bounds, and one is disputed. On the old cases, which are no test of the changes, it grew the metal in 19 of the 24 that did (RPBE in 4, and rev-vdW-DF2 in 2 if every adsorbate crowds every other), and wrongly in 3 of the 11 that didn't. It was off by 78 K (16%; +58 K) in 18 lowest reported temperatures of growth, against 47 K for guessing, and by 267 K (50%; +255 K) in 8 of decomposition, or 126 K (24%; +37 K) with graphite, against 86 K. Temperatures outside 50 to 650 °C count as those ends, and without graphite 9 of the 15 precursors didn't decompose below 650 °C. Most of the processes that grew the metal burn the ligands of Ru, Rh or Ir, and none confirms the model's growth from a chloride, or of a silicide or an aluminide. The model also missed our pass mark on published processes for Co, Cu, Ni, Pt, W and four nitrides, with no silicide or aluminide among them. They were listed beforehand, but the model was then changed after runs on closely related cycles, and a few weren't calculated. In rev-vdW-DF2 it grew the metal in 13 of 15 that did (7 if every adsorbate crowds every other, and 4 in RPBE), though two of those were only a Cu precursor's own decomposition. The count stayed at 13 until more of nitrogen's steps were added, which made it 14, but that came after these results had been seen, so the gain is no test. It grew the metal in just 2 of 12 more that had been set aside as poorer tests. It grew a conducting nitride in 2 of 10 that did, and only from 450 °C. Of 28 that gave an oxide, another nitride or nothing, it wrongly grew the conductor in 11 (4 with that crowding), and nothing in 14. With O₂ or O₃ as the only co-reactant, all 12 processes of Co, Cu, Ni and W really gave oxides, but it gave the metal in 7. It was off by a mean 122 K (23% of the absolute temperature; +89 K with its sign) in 11 lowest reported temperatures of growth, most of all on the nitrides, against 79 K for guessing their median. In 11 temperatures of decomposition, many only bounds and none on Cu or Ni, it was off by 264 K (51%; +264 K), or 135 K (26%; +84 K) with graphite, against 66 K. Those figures count as 650 °C the 2 that didn't grow below that, and the 7 that didn't decompose (1 with graphite)."], "members": [{"member": "Ta((CH3)3CN)(N(CH3)2)3", "note": "No temperature can be given in rev-vdW-DF2 and RPBE. Any metal from the precursor by itself grows at this compound face's rates, though it would soon cover the face, so such growth may be false. The precursor's carbon has no sink in the model's main runs, so any that stays shuts the face, and limits the growth by assumption. A lack of deposition by the precursor alone, or a window's upper end, is therefore no sign that it's stable. In the other limit, if its carbon can also become graphite with no barrier, which may be too easy, the precursor alone still stops up to 650 °C in rev-vdW-DF2. Other residues, or fragments that don't reach bare C, can still shut the face, so that is no sign of stability either. Near or below the simulated amounts of N*, DFT's layers rebuild the face or react, so their saturation is unsure, and a real face may go on reacting.", "r²SCAN+rVV10": 823.0, "optB88-vdW": 923.0}, {"member": "Ta(CH3)3Cl2", "note": "No temperature can be given in rev-vdW-DF2, r²SCAN+rVV10, optB88-vdW and RPBE. The precursor's carbon has no sink in the model's main runs, so any that stays shuts the face, and limits the growth by assumption. A lack of deposition by the precursor alone, or a window's upper end, is therefore no sign that it's stable. In the other limit, if its carbon can also become graphite with no barrier, which may be too easy, the precursor alone first goes on depositing at 300 °C in rev-vdW-DF2. Only bare C atoms and chains become graphite, so any other fragments can jam the face, and delay that by over 100 K. "}, {"member": "Ta(CH3O)5", "note": "No temperature can be given in r²SCAN+rVV10, optB88-vdW and RPBE. With shared crowding, none. Any metal from the precursor by itself grows at this compound face's rates, though it would soon cover the face, so such growth may be false. The precursor's carbon has no sink in the model's main runs, so any that stays shuts the face, and limits the growth by assumption. A lack of deposition by the precursor alone, or a window's upper end, is therefore no sign that it's stable. In the other limit, if its carbon can also become graphite with no barrier, which may be too easy, the precursor alone still stops up to 650 °C in rev-vdW-DF2. Other residues, or fragments that don't reach bare C, can still shut the face, so that is no sign of stability either. Near or below the simulated amounts of O*, DFT's layers rebuild the face or react, so their saturation is unsure, and a real face may go on reacting.", "rev-vdW-DF2": 773.0}, {"member": "Ta(N(CH3)2)5", "note": "No temperature can be given in rev-vdW-DF2, optB88-vdW and RPBE. Any metal from the precursor by itself grows at this compound face's rates, though it would soon cover the face, so such growth may be false. The precursor's carbon has no sink in the model's main runs, so any that stays shuts the face, and limits the growth by assumption. A lack of deposition by the precursor alone, or a window's upper end, is therefore no sign that it's stable. In the other limit, if its carbon can also become graphite with no barrier, which may be too easy, the precursor alone still stops up to 650 °C in rev-vdW-DF2. Other residues, or fragments that don't reach bare C, can still shut the face, so that is no sign of stability either.", "r²SCAN+rVV10": 898.0}, {"member": "TaBr5", "note": "None up to 923 K in rev-vdW-DF2, r²SCAN+rVV10, optB88-vdW and RPBE. "}, {"member": "TaCl5", "note": "None up to 923 K in rev-vdW-DF2, r²SCAN+rVV10, optB88-vdW and RPBE. "}, {"member": "TaCp(CO)4", "note": "No temperature can be given in rev-vdW-DF2, r²SCAN+rVV10, optB88-vdW and RPBE. The precursor's carbon has no sink in the model's main runs, so any that stays shuts the face, and limits the growth by assumption. A lack of deposition by the precursor alone, or a window's upper end, is therefore no sign that it's stable. In the other limit, if its carbon can also become graphite with no barrier, which may be too easy, the precursor alone still stops up to 650 °C in rev-vdW-DF2. Other residues, or fragments that don't reach bare C, can still shut the face, so that is no sign of stability either. Near or below the simulated amounts of Ta(Cp)*, DFT's layers rebuild the face or react, so their saturation is unsure, and a real face may go on reacting."}, {"member": "TaF5", "note": "None up to 923 K in rev-vdW-DF2, r²SCAN+rVV10, optB88-vdW and RPBE. "}, {"member": "TaH3Cp2", "note": "No temperature can be given in rev-vdW-DF2, r²SCAN+rVV10, optB88-vdW and RPBE. The precursor's carbon has no sink in the model's main runs, so any that stays shuts the face, and limits the growth by assumption. A lack of deposition by the precursor alone, or a window's upper end, is therefore no sign that it's stable. In the other limit, if its carbon can also become graphite with no barrier, which may be too easy, the precursor alone still stops up to 650 °C in rev-vdW-DF2. Other residues, or fragments that don't reach bare C, can still shut the face, so that is no sign of stability either. Near or below the simulated amounts of Ta(Cp)*, DFT's layers rebuild the face or react, so their saturation is unsure, and a real face may go on reacting."}, {"member": "TaI5", "note": "None up to 923 K in rev-vdW-DF2, r²SCAN+rVV10 and optB88-vdW. Any metal from the precursor by itself grows at this compound face's rates, though it would soon cover the face, so such growth may be false. That rate is an upper bound, and the pressure can be several powers of ten off, so any etching, onset or end of growth there is unsure. In rev-vdW-DF2 TaI5's dose is over 10,000 times its vapour pressure at 50 °C, so it would probably just condense there. The model doesn't let it, so any growth there may be false.", "RPBE": 773.0}]}, {"quantity": "the lowest temperature at which one dose of the precursor by itself leaves a C atom a nm² in broken ligands, in K", "methods_and_checks": ["Our own mean-field simulations of thermal ALD on one face of the film, every 25 °C from 50 to 650 °C, with rate constants from plane-wave DFT: rev-vdW-DF2's structures and vibrations, and each functional's single points. Doses are 10 Pa of the precursor for 2 s and 100 Pa of each co-reactant for 10 s. optB88-vdW is close kin to rev-vdW-DF2, and RPBE has no dispersion, which can give a molecule a false barrier to landing. The model has only the film's own surface and buries free carbon only where a quantity says so, so it can miss the decomposition that ends a real window. It assumes that by-products never return, so that an uphill cycle can run, that a dose of Si or B limits itself, and that just one layer of a compound film can react in a cycle, and mixes freely. It also assumes that H and a co-reactant's own species don't crowd the precursor's, though in DFT's layers they do. Many windows rest on that, so a note gives rev-vdW-DF2's value with shared crowding where it differs. Each cycle has its own list of steps, whose choice can change a carbon-bearing precursor's growth hundreds of times, and decide whether there is any. A full layer can jam, since a step's products need their whole size in it, which can give a false lack of growth. Growth can be very sensitive to those sizes: making one residue 7% smaller cut one cycle's a hundredfold, and giving fragments that differ only in H their own sizes, in place of one, moved some onsets by over 200 K, in several functionals alike. Growth counts as the film's where it's near its composition, the precursor doesn't go on depositing with its residues, and no one foreign solid stays favoured, with over one atom a nm² of its foreign elements on the face, through all the doses (in unlimited growth, the precursor's) of the last cycle, or of most of the last ones where they swing. One usually is after some dose, so a real film may be impure. Growth doesn't count as self-limited where a longer dose of the precursor, or of a co-reactant with Al or Zn, was found to raise the deposit steeply, to several layers. All four functionals put every checked deposition from a halide, a carbonyl or RuO4 too far uphill, by about half of its enthalpy's mean size, so a lack of growth, or etching, may be false even where they agree. This model missed our pass mark against published processes (70% of each outcome right, and temperatures within 50 K, better than guessing their median and 75% in order). So did an earlier version, whose cases guided its changes. It ran at its own doses, on flat faces, and is fitted to no case, but wasn't built blind to any. Growth counted, self-limited or not, at any temperature that the paper tried, unless one foreign solid stayed favoured. The figures are rev-vdW-DF2's. Its new cases are too few for a pass. Of 6 processes that grew the metal, it grew it in 3, but all of those are just old cases with one more dose. In 6 that grew an oxide or a nitride, it grew no metal, but nothing else either. For 7 precursors, its temperatures of decomposition were a mean 219 K from the published ones (42% of the absolute temperature; +162 K with its sign), or 120 K (23%; +40 K) if their carbon can become graphite, against 85 K for guessing their median. Many of the published ones are only upper bounds, and one is disputed. On the old cases, which are no test of the changes, it grew the metal in 19 of the 24 that did (RPBE in 4, and rev-vdW-DF2 in 2 if every adsorbate crowds every other), and wrongly in 3 of the 11 that didn't. It was off by 78 K (16%; +58 K) in 18 lowest reported temperatures of growth, against 47 K for guessing, and by 267 K (50%; +255 K) in 8 of decomposition, or 126 K (24%; +37 K) with graphite, against 86 K. Temperatures outside 50 to 650 °C count as those ends, and without graphite 9 of the 15 precursors didn't decompose below 650 °C. Most of the processes that grew the metal burn the ligands of Ru, Rh or Ir, and none confirms the model's growth from a chloride, or of a silicide or an aluminide. The model also missed our pass mark on published processes for Co, Cu, Ni, Pt, W and four nitrides, with no silicide or aluminide among them. They were listed beforehand, but the model was then changed after runs on closely related cycles, and a few weren't calculated. In rev-vdW-DF2 it grew the metal in 13 of 15 that did (7 if every adsorbate crowds every other, and 4 in RPBE), though two of those were only a Cu precursor's own decomposition. The count stayed at 13 until more of nitrogen's steps were added, which made it 14, but that came after these results had been seen, so the gain is no test. It grew the metal in just 2 of 12 more that had been set aside as poorer tests. It grew a conducting nitride in 2 of 10 that did, and only from 450 °C. Of 28 that gave an oxide, another nitride or nothing, it wrongly grew the conductor in 11 (4 with that crowding), and nothing in 14. With O₂ or O₃ as the only co-reactant, all 12 processes of Co, Cu, Ni and W really gave oxides, but it gave the metal in 7. It was off by a mean 122 K (23% of the absolute temperature; +89 K with its sign) in 11 lowest reported temperatures of growth, most of all on the nitrides, against 79 K for guessing their median. In 11 temperatures of decomposition, many only bounds and none on Cu or Ni, it was off by 264 K (51%; +264 K), or 135 K (26%; +84 K) with graphite, against 66 K. Those figures count as 650 °C the 2 that didn't grow below that, and the 7 that didn't decompose (1 with graphite)."], "members": [{"member": "Ta((CH3)3CN)(N(CH3)2)3", "note": "None up to 923 K in RPBE. Perhaps lower in rev-vdW-DF2, r²SCAN+rVV10 and optB88-vdW. With shared crowding, 373 K. Any metal from the precursor by itself grows at this compound face's rates, though it would soon cover the face, so such growth may be false. The precursor's carbon has no sink in the model's main runs, so any that stays shuts the face, and limits the growth by assumption. A lack of deposition by the precursor alone, or a window's upper end, is therefore no sign that it's stable. In the other limit, if its carbon can also become graphite with no barrier, which may be too easy, the precursor alone still stops up to 650 °C in rev-vdW-DF2. Other residues, or fragments that don't reach bare C, can still shut the face, so that is no sign of stability either. Near or below the simulated amounts of N*, DFT's layers rebuild the face or react, so their saturation is unsure, and a real face may go on reacting.", "rev-vdW-DF2": 323.0, "r²SCAN+rVV10": 323.0, "optB88-vdW": 323.0}, {"member": "Ta(CH3)3Cl2", "note": "None up to 923 K in RPBE. Perhaps lower in rev-vdW-DF2, r²SCAN+rVV10 and optB88-vdW. The precursor's carbon has no sink in the model's main runs, so any that stays shuts the face, and limits the growth by assumption. A lack of deposition by the precursor alone, or a window's upper end, is therefore no sign that it's stable. In the other limit, if its carbon can also become graphite with no barrier, which may be too easy, the precursor alone first goes on depositing at 300 °C in rev-vdW-DF2. Only bare C atoms and chains become graphite, so any other fragments can jam the face, and delay that by over 100 K. ", "rev-vdW-DF2": 323.0, "r²SCAN+rVV10": 323.0, "optB88-vdW": 323.0}, {"member": "Ta(CH3O)5", "note": "None up to 923 K in RPBE. Perhaps lower in rev-vdW-DF2 and optB88-vdW. With shared crowding, 423 K. Any metal from the precursor by itself grows at this compound face's rates, though it would soon cover the face, so such growth may be false. The precursor's carbon has no sink in the model's main runs, so any that stays shuts the face, and limits the growth by assumption. A lack of deposition by the precursor alone, or a window's upper end, is therefore no sign that it's stable. In the other limit, if its carbon can also become graphite with no barrier, which may be too easy, the precursor alone still stops up to 650 °C in rev-vdW-DF2. Other residues, or fragments that don't reach bare C, can still shut the face, so that is no sign of stability either. Near or below the simulated amounts of O*, DFT's layers rebuild the face or react, so their saturation is unsure, and a real face may go on reacting.", "rev-vdW-DF2": 323.0, "r²SCAN+rVV10": 348.0, "optB88-vdW": 323.0}, {"member": "Ta(N(CH3)2)5", "note": "None up to 923 K in RPBE. Perhaps lower in rev-vdW-DF2 and r²SCAN+rVV10. Any metal from the precursor by itself grows at this compound face's rates, though it would soon cover the face, so such growth may be false. The precursor's carbon has no sink in the model's main runs, so any that stays shuts the face, and limits the growth by assumption. A lack of deposition by the precursor alone, or a window's upper end, is therefore no sign that it's stable. In the other limit, if its carbon can also become graphite with no barrier, which may be too easy, the precursor alone still stops up to 650 °C in rev-vdW-DF2. Other residues, or fragments that don't reach bare C, can still shut the face, so that is no sign of stability either.", "rev-vdW-DF2": 323.0, "r²SCAN+rVV10": 323.0, "optB88-vdW": 348.0}, {"member": "TaCp(CO)4", "note": "None up to 923 K in RPBE. The precursor's carbon has no sink in the model's main runs, so any that stays shuts the face, and limits the growth by assumption. A lack of deposition by the precursor alone, or a window's upper end, is therefore no sign that it's stable. In the other limit, if its carbon can also become graphite with no barrier, which may be too easy, the precursor alone still stops up to 650 °C in rev-vdW-DF2. Other residues, or fragments that don't reach bare C, can still shut the face, so that is no sign of stability either. Near or below the simulated amounts of Ta(Cp)*, DFT's layers rebuild the face or react, so their saturation is unsure, and a real face may go on reacting.", "rev-vdW-DF2": 548.0, "r²SCAN+rVV10": 598.0, "optB88-vdW": 598.0}, {"member": "TaH3Cp2", "note": "None up to 923 K in RPBE. Perhaps lower in rev-vdW-DF2 and r²SCAN+rVV10. With shared crowding, 348 K. The precursor's carbon has no sink in the model's main runs, so any that stays shuts the face, and limits the growth by assumption. A lack of deposition by the precursor alone, or a window's upper end, is therefore no sign that it's stable. In the other limit, if its carbon can also become graphite with no barrier, which may be too easy, the precursor alone still stops up to 650 °C in rev-vdW-DF2. Other residues, or fragments that don't reach bare C, can still shut the face, so that is no sign of stability either. Near or below the simulated amounts of Ta(Cp)*, DFT's layers rebuild the face or react, so their saturation is unsure, and a real face may go on reacting.", "rev-vdW-DF2": 323.0, "r²SCAN+rVV10": 323.0, "optB88-vdW": 348.0}], "agreement": {"margin": 25.0, "all methods": {"on_each_member's_sign": {"agree": 6, "disagree": 0}, "on_each_pair's_order": {"agree": 5, "disagree": 0, "too_close_to_tell": 10}}, "r²SCAN+rVV10 against rev-vdW-DF2": {"on_each_member's_sign": {"agree": 6, "disagree": 0}, "on_each_pair's_order": {"agree": 5, "disagree": 0, "too_close_to_tell": 10}, "mean_difference": 12.5, "mean_absolute_difference_as_percent_of_the_mean_size": 3.5, "mean_absolute_difference_in_changes_between_members_as_percent_of_their_mean_size": 28.9}, "optB88-vdW against rev-vdW-DF2": {"on_each_member's_sign": {"agree": 6, "disagree": 0}, "on_each_pair's_order": {"agree": 5, "disagree": 0, "too_close_to_tell": 10}, "mean_difference": 16.7, "mean_absolute_difference_as_percent_of_the_mean_size": 4.6, "mean_absolute_difference_in_changes_between_members_as_percent_of_their_mean_size": 31.1}}}, {"quantity": "the lowest temperature at which the precursor by itself goes on depositing if its carbon can also become graphite with no barrier, in K", "methods_and_checks": ["Our own mean-field simulations of thermal ALD on one face of the film, every 25 °C from 50 to 650 °C, with rate constants from plane-wave DFT: rev-vdW-DF2's structures and vibrations, and each functional's single points. Doses are 10 Pa of the precursor for 2 s and 100 Pa of each co-reactant for 10 s. optB88-vdW is close kin to rev-vdW-DF2, and RPBE has no dispersion, which can give a molecule a false barrier to landing. The model has only the film's own surface and buries free carbon only where a quantity says so, so it can miss the decomposition that ends a real window. It assumes that by-products never return, so that an uphill cycle can run, that a dose of Si or B limits itself, and that just one layer of a compound film can react in a cycle, and mixes freely. It also assumes that H and a co-reactant's own species don't crowd the precursor's, though in DFT's layers they do. Many windows rest on that, so a note gives rev-vdW-DF2's value with shared crowding where it differs. Each cycle has its own list of steps, whose choice can change a carbon-bearing precursor's growth hundreds of times, and decide whether there is any. A full layer can jam, since a step's products need their whole size in it, which can give a false lack of growth. Growth can be very sensitive to those sizes: making one residue 7% smaller cut one cycle's a hundredfold, and giving fragments that differ only in H their own sizes, in place of one, moved some onsets by over 200 K, in several functionals alike. Growth counts as the film's where it's near its composition, the precursor doesn't go on depositing with its residues, and no one foreign solid stays favoured, with over one atom a nm² of its foreign elements on the face, through all the doses (in unlimited growth, the precursor's) of the last cycle, or of most of the last ones where they swing. One usually is after some dose, so a real film may be impure. Growth doesn't count as self-limited where a longer dose of the precursor, or of a co-reactant with Al or Zn, was found to raise the deposit steeply, to several layers. All four functionals put every checked deposition from a halide, a carbonyl or RuO4 too far uphill, by about half of its enthalpy's mean size, so a lack of growth, or etching, may be false even where they agree. This model missed our pass mark against published processes (70% of each outcome right, and temperatures within 50 K, better than guessing their median and 75% in order). So did an earlier version, whose cases guided its changes. It ran at its own doses, on flat faces, and is fitted to no case, but wasn't built blind to any. Growth counted, self-limited or not, at any temperature that the paper tried, unless one foreign solid stayed favoured. The figures are rev-vdW-DF2's. Its new cases are too few for a pass. Of 6 processes that grew the metal, it grew it in 3, but all of those are just old cases with one more dose. In 6 that grew an oxide or a nitride, it grew no metal, but nothing else either. For 7 precursors, its temperatures of decomposition were a mean 219 K from the published ones (42% of the absolute temperature; +162 K with its sign), or 120 K (23%; +40 K) if their carbon can become graphite, against 85 K for guessing their median. Many of the published ones are only upper bounds, and one is disputed. On the old cases, which are no test of the changes, it grew the metal in 19 of the 24 that did (RPBE in 4, and rev-vdW-DF2 in 2 if every adsorbate crowds every other), and wrongly in 3 of the 11 that didn't. It was off by 78 K (16%; +58 K) in 18 lowest reported temperatures of growth, against 47 K for guessing, and by 267 K (50%; +255 K) in 8 of decomposition, or 126 K (24%; +37 K) with graphite, against 86 K. Temperatures outside 50 to 650 °C count as those ends, and without graphite 9 of the 15 precursors didn't decompose below 650 °C. Most of the processes that grew the metal burn the ligands of Ru, Rh or Ir, and none confirms the model's growth from a chloride, or of a silicide or an aluminide. The model also missed our pass mark on published processes for Co, Cu, Ni, Pt, W and four nitrides, with no silicide or aluminide among them. They were listed beforehand, but the model was then changed after runs on closely related cycles, and a few weren't calculated. In rev-vdW-DF2 it grew the metal in 13 of 15 that did (7 if every adsorbate crowds every other, and 4 in RPBE), though two of those were only a Cu precursor's own decomposition. The count stayed at 13 until more of nitrogen's steps were added, which made it 14, but that came after these results had been seen, so the gain is no test. It grew the metal in just 2 of 12 more that had been set aside as poorer tests. It grew a conducting nitride in 2 of 10 that did, and only from 450 °C. Of 28 that gave an oxide, another nitride or nothing, it wrongly grew the conductor in 11 (4 with that crowding), and nothing in 14. With O₂ or O₃ as the only co-reactant, all 12 processes of Co, Cu, Ni and W really gave oxides, but it gave the metal in 7. It was off by a mean 122 K (23% of the absolute temperature; +89 K with its sign) in 11 lowest reported temperatures of growth, most of all on the nitrides, against 79 K for guessing their median. In 11 temperatures of decomposition, many only bounds and none on Cu or Ni, it was off by 264 K (51%; +264 K), or 135 K (26%; +84 K) with graphite, against 66 K. Those figures count as 650 °C the 2 that didn't grow below that, and the 7 that didn't decompose (1 with graphite)."], "members": [{"member": "Ta((CH3)3CN)(N(CH3)2)3", "note": "No temperature can be given in rev-vdW-DF2 and RPBE. Any metal from the precursor by itself grows at this compound face's rates, though it would soon cover the face, so such growth may be false. The precursor's carbon has no sink in the model's main runs, so any that stays shuts the face, and limits the growth by assumption. A lack of deposition by the precursor alone, or a window's upper end, is therefore no sign that it's stable. In the other limit, if its carbon can also become graphite with no barrier, which may be too easy, the precursor alone still stops up to 650 °C in rev-vdW-DF2. Other residues, or fragments that don't reach bare C, can still shut the face, so that is no sign of stability either. Near or below the simulated amounts of N*, DFT's layers rebuild the face or react, so their saturation is unsure, and a real face may go on reacting.", "r²SCAN+rVV10": 648.0, "optB88-vdW": 573.0}, {"member": "Ta(CH3)3Cl2", "note": "No temperature can be given in RPBE. The precursor's carbon has no sink in the model's main runs, so any that stays shuts the face, and limits the growth by assumption. A lack of deposition by the precursor alone, or a window's upper end, is therefore no sign that it's stable. In the other limit, if its carbon can also become graphite with no barrier, which may be too easy, the precursor alone first goes on depositing at 300 °C in rev-vdW-DF2. Only bare C atoms and chains become graphite, so any other fragments can jam the face, and delay that by over 100 K. ", "rev-vdW-DF2": 573.0, "r²SCAN+rVV10": 823.0, "optB88-vdW": 598.0}, {"member": "Ta(CH3O)5", "note": "No temperature can be given in rev-vdW-DF2, r²SCAN+rVV10, optB88-vdW and RPBE. Any metal from the precursor by itself grows at this compound face's rates, though it would soon cover the face, so such growth may be false. The precursor's carbon has no sink in the model's main runs, so any that stays shuts the face, and limits the growth by assumption. A lack of deposition by the precursor alone, or a window's upper end, is therefore no sign that it's stable. In the other limit, if its carbon can also become graphite with no barrier, which may be too easy, the precursor alone still stops up to 650 °C in rev-vdW-DF2. Other residues, or fragments that don't reach bare C, can still shut the face, so that is no sign of stability either. Near or below the simulated amounts of O*, DFT's layers rebuild the face or react, so their saturation is unsure, and a real face may go on reacting."}, {"member": "Ta(N(CH3)2)5", "note": "No temperature can be given in rev-vdW-DF2, optB88-vdW and RPBE. Any metal from the precursor by itself grows at this compound face's rates, though it would soon cover the face, so such growth may be false. The precursor's carbon has no sink in the model's main runs, so any that stays shuts the face, and limits the growth by assumption. A lack of deposition by the precursor alone, or a window's upper end, is therefore no sign that it's stable. In the other limit, if its carbon can also become graphite with no barrier, which may be too easy, the precursor alone still stops up to 650 °C in rev-vdW-DF2. Other residues, or fragments that don't reach bare C, can still shut the face, so that is no sign of stability either.", "r²SCAN+rVV10": 898.0}, {"member": "TaCp(CO)4", "note": "No temperature can be given in rev-vdW-DF2, r²SCAN+rVV10, optB88-vdW and RPBE. The precursor's carbon has no sink in the model's main runs, so any that stays shuts the face, and limits the growth by assumption. A lack of deposition by the precursor alone, or a window's upper end, is therefore no sign that it's stable. In the other limit, if its carbon can also become graphite with no barrier, which may be too easy, the precursor alone still stops up to 650 °C in rev-vdW-DF2. Other residues, or fragments that don't reach bare C, can still shut the face, so that is no sign of stability either. Near or below the simulated amounts of Ta(Cp)*, DFT's layers rebuild the face or react, so their saturation is unsure, and a real face may go on reacting."}, {"member": "TaH3Cp2", "note": "No temperature can be given in rev-vdW-DF2, r²SCAN+rVV10, optB88-vdW and RPBE. The precursor's carbon has no sink in the model's main runs, so any that stays shuts the face, and limits the growth by assumption. A lack of deposition by the precursor alone, or a window's upper end, is therefore no sign that it's stable. In the other limit, if its carbon can also become graphite with no barrier, which may be too easy, the precursor alone still stops up to 650 °C in rev-vdW-DF2. Other residues, or fragments that don't reach bare C, can still shut the face, so that is no sign of stability either. Near or below the simulated amounts of Ta(Cp)*, DFT's layers rebuild the face or react, so their saturation is unsure, and a real face may go on reacting."}], "agreement": {"margin": 25.0, "all methods": {"on_each_member's_sign": {"agree": 2, "disagree": 0}, "on_each_pair's_order": {"agree": 0, "disagree": 0, "too_close_to_tell": 1}}, "optB88-vdW against r²SCAN+rVV10": {"on_each_member's_sign": {"agree": 2, "disagree": 0}, "on_each_pair's_order": {"agree": 0, "disagree": 0, "too_close_to_tell": 1}, "mean_absolute_difference_as_percent_of_the_mean_size": 20.4, "mean_absolute_difference_in_changes_between_members_as_percent_of_their_mean_size": 85.7}}}, {"quantity": "the width of the film's window of self-limited growth up to 400 °C, in K (25 for each temperature in it)", "methods_and_checks": ["Our own mean-field simulations of thermal ALD on one face of the film, every 25 °C from 50 to 650 °C, with rate constants from plane-wave DFT: rev-vdW-DF2's structures and vibrations, and each functional's single points. Doses are 10 Pa of the precursor for 2 s and 100 Pa of each co-reactant for 10 s. optB88-vdW is close kin to rev-vdW-DF2, and RPBE has no dispersion, which can give a molecule a false barrier to landing. The model has only the film's own surface and buries free carbon only where a quantity says so, so it can miss the decomposition that ends a real window. It assumes that by-products never return, so that an uphill cycle can run, that a dose of Si or B limits itself, and that just one layer of a compound film can react in a cycle, and mixes freely. It also assumes that H and a co-reactant's own species don't crowd the precursor's, though in DFT's layers they do. Many windows rest on that, so a note gives rev-vdW-DF2's value with shared crowding where it differs. Each cycle has its own list of steps, whose choice can change a carbon-bearing precursor's growth hundreds of times, and decide whether there is any. A full layer can jam, since a step's products need their whole size in it, which can give a false lack of growth. Growth can be very sensitive to those sizes: making one residue 7% smaller cut one cycle's a hundredfold, and giving fragments that differ only in H their own sizes, in place of one, moved some onsets by over 200 K, in several functionals alike. Growth counts as the film's where it's near its composition, the precursor doesn't go on depositing with its residues, and no one foreign solid stays favoured, with over one atom a nm² of its foreign elements on the face, through all the doses (in unlimited growth, the precursor's) of the last cycle, or of most of the last ones where they swing. One usually is after some dose, so a real film may be impure. Growth doesn't count as self-limited where a longer dose of the precursor, or of a co-reactant with Al or Zn, was found to raise the deposit steeply, to several layers. All four functionals put every checked deposition from a halide, a carbonyl or RuO4 too far uphill, by about half of its enthalpy's mean size, so a lack of growth, or etching, may be false even where they agree. This model missed our pass mark against published processes (70% of each outcome right, and temperatures within 50 K, better than guessing their median and 75% in order). So did an earlier version, whose cases guided its changes. It ran at its own doses, on flat faces, and is fitted to no case, but wasn't built blind to any. Growth counted, self-limited or not, at any temperature that the paper tried, unless one foreign solid stayed favoured. The figures are rev-vdW-DF2's. Its new cases are too few for a pass. Of 6 processes that grew the metal, it grew it in 3, but all of those are just old cases with one more dose. In 6 that grew an oxide or a nitride, it grew no metal, but nothing else either. For 7 precursors, its temperatures of decomposition were a mean 219 K from the published ones (42% of the absolute temperature; +162 K with its sign), or 120 K (23%; +40 K) if their carbon can become graphite, against 85 K for guessing their median. Many of the published ones are only upper bounds, and one is disputed. On the old cases, which are no test of the changes, it grew the metal in 19 of the 24 that did (RPBE in 4, and rev-vdW-DF2 in 2 if every adsorbate crowds every other), and wrongly in 3 of the 11 that didn't. It was off by 78 K (16%; +58 K) in 18 lowest reported temperatures of growth, against 47 K for guessing, and by 267 K (50%; +255 K) in 8 of decomposition, or 126 K (24%; +37 K) with graphite, against 86 K. Temperatures outside 50 to 650 °C count as those ends, and without graphite 9 of the 15 precursors didn't decompose below 650 °C. Most of the processes that grew the metal burn the ligands of Ru, Rh or Ir, and none confirms the model's growth from a chloride, or of a silicide or an aluminide. The model also missed our pass mark on published processes for Co, Cu, Ni, Pt, W and four nitrides, with no silicide or aluminide among them. They were listed beforehand, but the model was then changed after runs on closely related cycles, and a few weren't calculated. In rev-vdW-DF2 it grew the metal in 13 of 15 that did (7 if every adsorbate crowds every other, and 4 in RPBE), though two of those were only a Cu precursor's own decomposition. The count stayed at 13 until more of nitrogen's steps were added, which made it 14, but that came after these results had been seen, so the gain is no test. It grew the metal in just 2 of 12 more that had been set aside as poorer tests. It grew a conducting nitride in 2 of 10 that did, and only from 450 °C. Of 28 that gave an oxide, another nitride or nothing, it wrongly grew the conductor in 11 (4 with that crowding), and nothing in 14. With O₂ or O₃ as the only co-reactant, all 12 processes of Co, Cu, Ni and W really gave oxides, but it gave the metal in 7. It was off by a mean 122 K (23% of the absolute temperature; +89 K with its sign) in 11 lowest reported temperatures of growth, most of all on the nitrides, against 79 K for guessing their median. In 11 temperatures of decomposition, many only bounds and none on Cu or Ni, it was off by 264 K (51%; +264 K), or 135 K (26%; +84 K) with graphite, against 66 K. Those figures count as 650 °C the 2 that didn't grow below that, and the 7 that didn't decompose (1 with graphite)."], "members": [{"member": "Ta((CH3)3CN)(N(CH3)2)3", "note": "Any metal from the precursor by itself grows at this compound face's rates, though it would soon cover the face, so such growth may be false. The precursor's carbon has no sink in the model's main runs, so any that stays shuts the face, and limits the growth by assumption. A lack of deposition by the precursor alone, or a window's upper end, is therefore no sign that it's stable. In the other limit, if its carbon can also become graphite with no barrier, which may be too easy, the precursor alone still stops up to 650 °C in rev-vdW-DF2. Other residues, or fragments that don't reach bare C, can still shut the face, so that is no sign of stability either. Near or below the simulated amounts of N* and Si*, DFT's layers rebuild the face or react, so their saturation is unsure, and a real face may go on reacting.", "rev-vdW-DF2": 0.0, "r²SCAN+rVV10": 0.0, "optB88-vdW": 0.0, "RPBE": 0.0}, {"member": "Ta(CH3)3Cl2", "note": "The precursor's carbon has no sink in the model's main runs, so any that stays shuts the face, and limits the growth by assumption. A lack of deposition by the precursor alone, or a window's upper end, is therefore no sign that it's stable. In the other limit, if its carbon can also become graphite with no barrier, which may be too easy, the precursor alone first goes on depositing at 300 °C in rev-vdW-DF2. Only bare C atoms and chains become graphite, so any other fragments can jam the face, and delay that by over 100 K. Near or below the simulated amounts of Si*, DFT's layers rebuild the face or react, so their saturation is unsure, and a real face may go on reacting.", "rev-vdW-DF2": 0.0, "r²SCAN+rVV10": 0.0, "optB88-vdW": 0.0, "RPBE": 0.0}, {"member": "Ta(CH3O)5", "note": "Any metal from the precursor by itself grows at this compound face's rates, though it would soon cover the face, so such growth may be false. The precursor's carbon has no sink in the model's main runs, so any that stays shuts the face, and limits the growth by assumption. A lack of deposition by the precursor alone, or a window's upper end, is therefore no sign that it's stable. In the other limit, if its carbon can also become graphite with no barrier, which may be too easy, the precursor alone still stops up to 650 °C in rev-vdW-DF2. Other residues, or fragments that don't reach bare C, can still shut the face, so that is no sign of stability either. Growth counts as self-limited at 575 to 650 °C in rev-vdW-DF2, though it's unlimited at a lower temperature. Only thresholds tell the two apart, so it may still rise in step with the dose. Near or below the simulated amounts of O* and Si*, DFT's layers rebuild the face or react, so their saturation is unsure, and a real face may go on reacting.", "rev-vdW-DF2": 0.0, "r²SCAN+rVV10": 0.0, "optB88-vdW": 0.0, "RPBE": 0.0}, {"member": "Ta(N(CH3)2)5", "note": "Any metal from the precursor by itself grows at this compound face's rates, though it would soon cover the face, so such growth may be false. The precursor's carbon has no sink in the model's main runs, so any that stays shuts the face, and limits the growth by assumption. A lack of deposition by the precursor alone, or a window's upper end, is therefore no sign that it's stable. In the other limit, if its carbon can also become graphite with no barrier, which may be too easy, the precursor alone still stops up to 650 °C in rev-vdW-DF2. Other residues, or fragments that don't reach bare C, can still shut the face, so that is no sign of stability either. Near or below the simulated amounts of Si*, DFT's layers rebuild the face or react, so their saturation is unsure, and a real face may go on reacting.", "rev-vdW-DF2": 0.0, "r²SCAN+rVV10": 0.0, "optB88-vdW": 0.0, "RPBE": 0.0}, {"member": "TaBr5", "note": "With shared crowding, 0 K. That rate is an upper bound, and the pressure can be several powers of ten off, so any etching, onset or end of growth there is unsure. In rev-vdW-DF2 at 375 to 400 °C a dose converts or removes nearly all of the main solid in the one layer within reach, so with a deeper reach it might go on. Near or below the simulated amounts of Si*, DFT's layers rebuild the face or react, so their saturation is unsure, and a real face may go on reacting.", "rev-vdW-DF2": 200.0, "RPBE": 0.0}, {"member": "TaCl5", "note": "With shared crowding, 0 K. In rev-vdW-DF2 at 400 °C a dose converts or removes nearly all of the main solid in the one layer within reach, so with a deeper reach it might go on. Near or below the simulated amounts of Si*, DFT's layers rebuild the face or react, so their saturation is unsure, and a real face may go on reacting.", "r²SCAN+rVV10": 0.0, "RPBE": 0.0}, {"member": "TaCp(CO)4", "note": "The precursor's carbon has no sink in the model's main runs, so any that stays shuts the face, and limits the growth by assumption. A lack of deposition by the precursor alone, or a window's upper end, is therefore no sign that it's stable. In the other limit, if its carbon can also become graphite with no barrier, which may be too easy, the precursor alone still stops up to 650 °C in rev-vdW-DF2. Other residues, or fragments that don't reach bare C, can still shut the face, so that is no sign of stability either. Near or below the simulated amounts of Ta(Cp)* and Si*, DFT's layers rebuild the face or react, so their saturation is unsure, and a real face may go on reacting.", "rev-vdW-DF2": 0.0, "r²SCAN+rVV10": 0.0, "optB88-vdW": 0.0, "RPBE": 0.0}, {"member": "TaF5", "note": "With shared crowding, 0 K. Near or below the simulated amounts of Si*, DFT's layers rebuild the face or react, so their saturation is unsure, and a real face may go on reacting.", "RPBE": 0.0}, {"member": "TaH3Cp2", "note": "The precursor's carbon has no sink in the model's main runs, so any that stays shuts the face, and limits the growth by assumption. A lack of deposition by the precursor alone, or a window's upper end, is therefore no sign that it's stable. In the other limit, if its carbon can also become graphite with no barrier, which may be too easy, the precursor alone still stops up to 650 °C in rev-vdW-DF2. Other residues, or fragments that don't reach bare C, can still shut the face, so that is no sign of stability either. Near or below the simulated amounts of Ta(Cp)* and Si*, DFT's layers rebuild the face or react, so their saturation is unsure, and a real face may go on reacting.", "rev-vdW-DF2": 0.0, "r²SCAN+rVV10": 0.0, "optB88-vdW": 0.0, "RPBE": 0.0}, {"member": "TaI5", "note": "Any metal from the precursor by itself grows at this compound face's rates, though it would soon cover the face, so such growth may be false. That rate is an upper bound, and the pressure can be several powers of ten off, so any etching, onset or end of growth there is unsure. In rev-vdW-DF2 TaI5's dose is over 10,000 times its vapour pressure at 50 °C, so it would probably just condense there. The model doesn't let it, so any growth there may be false. Whether the film grows up to 400 °C in rev-vdW-DF2 is reversed if a metal atom can join or leave the film with one halogen, as at a kink. Near or below the simulated amounts of Si*, DFT's layers rebuild the face or react, so their saturation is unsure, and a real face may go on reacting.", "rev-vdW-DF2": 0.0, "r²SCAN+rVV10": 0.0}]}]}